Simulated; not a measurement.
{"formula": "Y6NiTe5", "space_group": "C2/m", "property": "orbital make-up of the electronic states", "method": {"name": "r²SCAN+rVV10, with Löwdin's projections of the states", "program": "our DFT code", "known_error": "In our tests on 61 crystals, our DFT code and VASP agreed within 0.05 eV on a centre and 1 point on a share nine times in ten, but another choice of orbitals often changes a share by 10 to 60% of itself, and typically moves a centre by 0.1 eV, or by 0.3 for an early metal's d and 0.7 for a metal's p."}, "notes": ["Our DFT code projects the states on free atoms' orbitals, made orthogonal by Löwdin's method, and our own script averages over energy, so counts and shares are approximate.", "A shell's centre is the mean energy of the middle 80% of its filled states, over all its element's atoms, and its marks are the means around their 10% and 90% points. Its count includes its share of the bonds, so a formally empty shell has one too.", "Energies are from the Fermi level, and states are counted down to −12 eV, or −17 for Y 4d, Te 5s and Te 5p. A shell may have gaps between its marks, so its centre is a mean and needn't be a level. Weight in a distant band can pull a mark far out, and the centre too.", "Densities of states are of both spins, and are converged to about 5%, except beside narrow peaks and in dips. Those at the Fermi level are averaged over about 0.1 eV, so beside a steep edge they take in its tail.", "The rest of the states lies in shells that aren't named, such as most elements' outer s, or in no orbital, as between the atoms. Most metals' empty p shells aren't projected on, so their neighbours' counts and shares take in part of that weight.", "The d shell of Y is wide enough to take in part of the neighbours' states, so its weight in the filled states and at the Fermi level can be too high.", "These states are calculated without spin–orbit coupling, which would split Te 5p."], "structure": {"cell": {"a": 7.519, "b": 12.963, "c": 7.459, "beta": 109.54}, "sites": [["Y", "4i", 0.2136, 0, 0.77], ["Y", "8j", 0.2177, 0.1456, 0.2203], ["Ni", "2a", 0, 0, 0], ["Te", "2d", 0, 0.5, 0.5], ["Te", "4g", 0, 0.3356, 0], ["Te", "4h", 0, 0.1813, 0.5]], "relaxed_in": "r²SCAN+rVV10", "starting_structure": "a guess, made by putting other elements into another crystal's structure, and relaxing or resizing it with learned potentials"}, "values": {"filled_shells": {"Y 4d": {"electrons_per_atom": 2.1, "centre_eV": -2.53, "lower_mark_eV": null, "upper_mark_eV": -0.2}, "Ni 3d": {"electrons_per_atom": 8.7, "centre_eV": -2.16, "lower_mark_eV": -2.4, "upper_mark_eV": -2.1}, "Te 5s": {"electrons_per_atom": 1.7, "centre_eV": -12.24, "lower_mark_eV": -12.7, "upper_mark_eV": -11.8}, "Te 5p": {"electrons_per_atom": 4.6, "centre_eV": -3.88, "lower_mark_eV": -5.1, "upper_mark_eV": -2.6}}, "states_at_the_fermi_level_per_eV_per_atom": 0.27, "mean_states_per_eV_per_atom_in_ranges_from_the_fermi_level": {"−1.5 to 0 eV": 0.33, "−0.3 to 0 eV": 0.66, "0 to 0.3 eV": 0.19, "0 to 1.5 eV": 0.48}, "shares_at_the_fermi_level_percent": {"Y 4d": 73, "Te 5p": 8, "Ni 3d": 4, "the rest": 14}, "states_at_the_fermi_level_per_eV_per_atom_of_its_element": {"Y 4d": 0.4, "Ni 3d": 0.13, "Te 5s": 0.002, "Te 5p": 0.052}}, "ground_state": {"method": "r²SCAN+rVV10", "program": "our DFT code", "energy_above_hull_meV_per_atom": 0, "magnetic_order": "none"}, "notes_on_the_results": {"notes": ["Part of Y 4d lies far down, among the s bands, which pull its lower mark down to −7.5 eV, so that isn't given as a value.", "Within 1.5 eV of the Fermi level the density of states, per eV and atom and averaged over about 0.1 eV, is highest (1.05) at −0.30 eV. It stays above half of that from −0.58 to −0.12 eV. Unaveraged, it is under 0.002, as in a gap or a very light band, from about −2.02 to −0.67 eV."]}, "run_times": {"this_property": ["Our DFT code, r²SCAN+rVV10 single point with density of states (12 atoms, 180 k-points, 1,210-point k-mesh for the density of states): 73 s on 16 vCPUs (AMD EPYC)."]}}